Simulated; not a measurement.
{"series": "Diffusion of Sc along interfaces of Cu (fcc)", "what_changes": "the liner or cap", "about": "These values are gathered from the members' own records, and the series may have further members that aren't given here. A pair of members is compared in the methods that have both. The methods disagree on it if two put it in opposite orders, each by more than any stated margin, and it's otherwise too close to tell if one is within that margin. Signs are counted likewise. A percentage is null where the mean size is within the margin. Agreement between methods doesn't show that they're right.", "quantities": [{"quantity": "activation energy in the easiest direction, in eV", "methods_and_checks": ["r²SCAN forms and saddles in the DFT code, from a learned potential's search, with the other methods as single points on those structures, scaled to their own lattices. They're at 0 K, with one defect in a small periodic cell. Each activation energy counts from the lowest state in its own cell, so an interface that binds the mover can have a higher one than the crystal and still carry more. H, B, C, N and O were made to travel only as interstitials. Guests weren't tried inside the liner or cap. This sort missed its lab check, of activation energies along wires' interfaces. Differences between liners or caps were off by 0.39 eV, or 128% of their measured size. Real liners and caps are often amorphous, and ours are crystals."], "members": [{"member": "coincidence interface of Cu(111) with N-terminated TiN(111)", "note": "For Sc on a site, at the interface: in its lowest form the two sides have sheared by 0.5 Å, which one defect couldn't do to a wide interface, so its energy depends on the cell's coverage. For Sc in place of Cu, with one Cu vacancy, at the interface: in its lowest form the two sides have sheared by 0.4 Å, which one defect couldn't do to a wide interface, so its energy depends on the cell's coverage.", "r²SCAN": 1.15, "PBEsol": 1.25, "RPBE": 1.22}, {"member": "coincidence interface of Cu(111) with N-terminated WC-type TaN(0001)", "note": "For Sc on a site, at the interface: in its lowest form the two sides have sheared by 0.4 Å, which one defect couldn't do to a wide interface, so its energy depends on the cell's coverage.", "r²SCAN": 1.17, "PBEsol": 1.27, "RPBE": 1.18}, {"member": "coincidence interface of Cu(111) with Ru(0001)", "note": "This cell has three times the area of our usual one for this interface, in which a defect can join its own image, so other movers' values in that one aren't strictly comparable.", "r²SCAN": 1.58, "PBEsol": 1.69, "RPBE": 1.37}, {"member": "coincidence interface of Cu(111) with Si-terminated 3C-SiC(111)", "r²SCAN": 1.81, "PBEsol": 2.02, "RPBE": 1.64}, {"member": "coincidence interface of Cu(111) with Ta-terminated WC-type TaN(0001)", "r²SCAN": 1.09, "PBEsol": 1.23, "RPBE": 0.97}, {"member": "coincidence interface of Cu(111) with Ti-terminated TiN(111)", "note": "For Sc in place of Cu, with one Cu vacancy, at the interface: in this narrow cell it can travel through its periodic image, by a closed row of displaced atoms or by leaving a part of itself behind, which is no lone defect's route. Such forms, and the hops whose proposed paths do so, were set aside. ", "r²SCAN": 1.26, "PBEsol": 1.41, "RPBE": 1.19}, {"member": "coincidence interface of Cu(111) with bcc Ta(110)", "r²SCAN": 1.55, "PBEsol": 1.63, "RPBE": 1.34}, {"member": "coincidence interface of Cu(111) with β-Si3N4(0001)", "note": "For Sc as an interstitial, or on a site beside an interstitial Cu atom, at the interface: it probably lies lower just beyond the searched zone, so it may not stay at the interface.", "r²SCAN": 2.09, "PBEsol": 2.09, "RPBE": 1.64}], "agreement": {"margin": 0.05, "all methods": {"on_each_member's_sign": {"agree": 8, "disagree": 0}, "on_each_pair's_order": {"agree": 21, "disagree": 0, "too_close_to_tell": 7}}, "PBEsol against r²SCAN": {"on_each_member's_sign": {"agree": 8, "disagree": 0}, "on_each_pair's_order": {"agree": 24, "disagree": 0, "too_close_to_tell": 4}, "mean_difference": 0.111, "mean_absolute_difference_as_percent_of_the_mean_size": 7.6, "mean_absolute_difference_in_changes_between_members_as_percent_of_their_mean_size": 16.5}, "RPBE against r²SCAN": {"on_each_member's_sign": {"agree": 8, "disagree": 0}, "on_each_pair's_order": {"agree": 23, "disagree": 0, "too_close_to_tell": 5}, "mean_difference": -0.144, "mean_absolute_difference_as_percent_of_the_mean_size": 11.2, "mean_absolute_difference_in_changes_between_members_as_percent_of_their_mean_size": 44.1}}}, {"quantity": "segregation energy of the lowest state, in eV (negative where it's bound)", "methods_and_checks": ["r²SCAN forms and saddles in the DFT code, from a learned potential's search, with the other methods as single points on those structures, scaled to their own lattices. They're at 0 K, with one defect in a small periodic cell. Each activation energy counts from the lowest state in its own cell, so an interface that binds the mover can have a higher one than the crystal and still carry more. H, B, C, N and O were made to travel only as interstitials. Guests weren't tried inside the liner or cap. This sort missed its lab check, of activation energies along wires' interfaces. Differences between liners or caps were off by 0.39 eV, or 128% of their measured size. Real liners and caps are often amorphous, and ours are crystals."], "members": [{"member": "coincidence interface of Cu(111) with N-terminated TiN(111)", "note": "For Sc on a site, at the interface: in its lowest form the two sides have sheared by 0.5 Å, which one defect couldn't do to a wide interface, so its energy depends on the cell's coverage. For Sc in place of Cu, with one Cu vacancy, at the interface: in its lowest form the two sides have sheared by 0.4 Å, which one defect couldn't do to a wide interface, so its energy depends on the cell's coverage.", "r²SCAN": -2.54, "PBEsol": -2.48, "RPBE": -2.7}, {"member": "coincidence interface of Cu(111) with N-terminated WC-type TaN(0001)", "note": "For Sc on a site, at the interface: in its lowest form the two sides have sheared by 0.4 Å, which one defect couldn't do to a wide interface, so its energy depends on the cell's coverage.", "r²SCAN": -2.74, "PBEsol": -2.65, "RPBE": -2.73}, {"member": "coincidence interface of Cu(111) with Ru(0001)", "note": "This cell has three times the area of our usual one for this interface, in which a defect can join its own image, so other movers' values in that one aren't strictly comparable.", "r²SCAN": -0.71, "PBEsol": -0.65, "RPBE": -0.66}, {"member": "coincidence interface of Cu(111) with Si-terminated 3C-SiC(111)", "r²SCAN": -0.84, "PBEsol": -0.78, "RPBE": -0.81}, {"member": "coincidence interface of Cu(111) with Ta-terminated WC-type TaN(0001)", "r²SCAN": -0.07, "PBEsol": -0.05, "RPBE": -0.16}, {"member": "coincidence interface of Cu(111) with Ti-terminated TiN(111)", "note": "For Sc in place of Cu, with one Cu vacancy, at the interface: in this narrow cell it can travel through its periodic image, by a closed row of displaced atoms or by leaving a part of itself behind, which is no lone defect's route. Such forms, and the hops whose proposed paths do so, were set aside. ", "r²SCAN": 0.01, "PBEsol": 0.0, "RPBE": -0.07}, {"member": "coincidence interface of Cu(111) with bcc Ta(110)", "r²SCAN": -0.31, "PBEsol": -0.28, "RPBE": -0.34}, {"member": "coincidence interface of Cu(111) with β-Si3N4(0001)", "note": "For Sc as an interstitial, or on a site beside an interstitial Cu atom, at the interface: it probably lies lower just beyond the searched zone, so it may not stay at the interface.", "r²SCAN": -1.74, "PBEsol": -1.54, "RPBE": -1.49}], "agreement": {"margin": 0.05, "all methods": {"on_each_member's_sign": {"agree": 6, "disagree": 0, "too_close_to_tell": 2}, "on_each_pair's_order": {"agree": 26, "disagree": 0, "too_close_to_tell": 2}}, "PBEsol against r²SCAN": {"on_each_member's_sign": {"agree": 6, "disagree": 0, "too_close_to_tell": 2}, "on_each_pair's_order": {"agree": 27, "disagree": 0, "too_close_to_tell": 1}, "mean_difference": 0.0638, "mean_absolute_difference_as_percent_of_the_mean_size": 5.9, "mean_absolute_difference_in_changes_between_members_as_percent_of_their_mean_size": 5.3}, "RPBE against r²SCAN": {"on_each_member's_sign": {"agree": 7, "disagree": 0, "too_close_to_tell": 1}, "on_each_pair's_order": {"agree": 27, "disagree": 0, "too_close_to_tell": 1}, "mean_difference": -0.0025, "mean_absolute_difference_as_percent_of_the_mean_size": 7.8, "mean_absolute_difference_in_changes_between_members_as_percent_of_their_mean_size": 10.9}}}, {"quantity": "activation energy in the easiest direction less the perfect crystal's, in eV", "methods_and_checks": ["r²SCAN forms and saddles in the DFT code, from a learned potential's search, with the other methods as single points on those structures, scaled to their own lattices. They're at 0 K, with one defect in a small periodic cell. Each activation energy counts from the lowest state in its own cell, so an interface that binds the mover can have a higher one than the crystal and still carry more. H, B, C, N and O were made to travel only as interstitials. Guests weren't tried inside the liner or cap. This sort missed its lab check, of activation energies along wires' interfaces. Differences between liners or caps were off by 0.39 eV, or 128% of their measured size. Real liners and caps are often amorphous, and ours are crystals."], "members": [{"member": "coincidence interface of Cu(111) with N-terminated TiN(111)", "note": "For Sc on a site, at the interface: in its lowest form the two sides have sheared by 0.5 Å, which one defect couldn't do to a wide interface, so its energy depends on the cell's coverage. For Sc in place of Cu, with one Cu vacancy, at the interface: in its lowest form the two sides have sheared by 0.4 Å, which one defect couldn't do to a wide interface, so its energy depends on the cell's coverage.", "r²SCAN": -0.47, "PBEsol": -0.49, "RPBE": -0.2}, {"member": "coincidence interface of Cu(111) with N-terminated WC-type TaN(0001)", "note": "For Sc on a site, at the interface: in its lowest form the two sides have sheared by 0.4 Å, which one defect couldn't do to a wide interface, so its energy depends on the cell's coverage.", "r²SCAN": -0.46, "PBEsol": -0.47, "RPBE": -0.24}, {"member": "coincidence interface of Cu(111) with Ru(0001)", "note": "This cell has three times the area of our usual one for this interface, in which a defect can join its own image, so other movers' values in that one aren't strictly comparable.", "r²SCAN": -0.04, "PBEsol": -0.05, "RPBE": -0.05}, {"member": "coincidence interface of Cu(111) with Si-terminated 3C-SiC(111)", "r²SCAN": 0.19, "PBEsol": 0.28, "RPBE": 0.23}, {"member": "coincidence interface of Cu(111) with Ta-terminated WC-type TaN(0001)", "r²SCAN": -0.53, "PBEsol": -0.5, "RPBE": -0.45}, {"member": "coincidence interface of Cu(111) with Ti-terminated TiN(111)", "note": "For Sc in place of Cu, with one Cu vacancy, at the interface: in this narrow cell it can travel through its periodic image, by a closed row of displaced atoms or by leaving a part of itself behind, which is no lone defect's route. Such forms, and the hops whose proposed paths do so, were set aside. ", "r²SCAN": -0.36, "PBEsol": -0.32, "RPBE": -0.23}, {"member": "coincidence interface of Cu(111) with bcc Ta(110)", "r²SCAN": -0.08, "PBEsol": -0.11, "RPBE": -0.08}, {"member": "coincidence interface of Cu(111) with β-Si3N4(0001)", "note": "For Sc as an interstitial, or on a site beside an interstitial Cu atom, at the interface: it probably lies lower just beyond the searched zone, so it may not stay at the interface.", "r²SCAN": 0.47, "PBEsol": 0.35, "RPBE": 0.22}], "agreement": {"margin": 0.05, "all methods": {"on_each_member's_sign": {"agree": 7, "disagree": 0, "too_close_to_tell": 1}, "on_each_pair's_order": {"agree": 21, "disagree": 0, "too_close_to_tell": 7}}, "PBEsol against r²SCAN": {"on_each_member's_sign": {"agree": 7, "disagree": 0, "too_close_to_tell": 1}, "on_each_pair's_order": {"agree": 24, "disagree": 0, "too_close_to_tell": 4}, "mean_difference": -0.00375, "mean_absolute_difference_as_percent_of_the_mean_size": 13.5, "mean_absolute_difference_in_changes_between_members_as_percent_of_their_mean_size": 16.6}, "RPBE against r²SCAN": {"on_each_member's_sign": {"agree": 7, "disagree": 0, "too_close_to_tell": 1}, "on_each_pair's_order": {"agree": 23, "disagree": 0, "too_close_to_tell": 5}, "mean_difference": 0.06, "mean_absolute_difference_as_percent_of_the_mean_size": 38.5, "mean_absolute_difference_in_changes_between_members_as_percent_of_their_mean_size": 44.1}}}, {"quantity": "activation energy of that mover's dilute flux in the easiest direction less the perfect crystal's, in eV (with the segregation energy counted)", "methods_and_checks": ["r²SCAN forms and saddles in the DFT code, from a learned potential's search, with the other methods as single points on those structures, scaled to their own lattices. They're at 0 K, with one defect in a small periodic cell. Each activation energy counts from the lowest state in its own cell, so an interface that binds the mover can have a higher one than the crystal and still carry more. H, B, C, N and O were made to travel only as interstitials. Guests weren't tried inside the liner or cap. This sort missed its lab check, of activation energies along wires' interfaces. Differences between liners or caps were off by 0.39 eV, or 128% of their measured size. Real liners and caps are often amorphous, and ours are crystals."], "members": [{"member": "coincidence interface of Cu(111) with N-terminated TiN(111)", "note": "For Sc on a site, at the interface: in its lowest form the two sides have sheared by 0.5 Å, which one defect couldn't do to a wide interface, so its energy depends on the cell's coverage. For Sc in place of Cu, with one Cu vacancy, at the interface: in its lowest form the two sides have sheared by 0.4 Å, which one defect couldn't do to a wide interface, so its energy depends on the cell's coverage.", "r²SCAN": -3.01, "PBEsol": -2.97, "RPBE": -2.9}, {"member": "coincidence interface of Cu(111) with N-terminated WC-type TaN(0001)", "note": "For Sc on a site, at the interface: in its lowest form the two sides have sheared by 0.4 Å, which one defect couldn't do to a wide interface, so its energy depends on the cell's coverage.", "r²SCAN": -3.2, "PBEsol": -3.12, "RPBE": -2.97}, {"member": "coincidence interface of Cu(111) with Ru(0001)", "note": "This cell has three times the area of our usual one for this interface, in which a defect can join its own image, so other movers' values in that one aren't strictly comparable.", "r²SCAN": -0.75, "PBEsol": -0.7, "RPBE": -0.7}, {"member": "coincidence interface of Cu(111) with Si-terminated 3C-SiC(111)", "r²SCAN": -0.65, "PBEsol": -0.5, "RPBE": -0.58}, {"member": "coincidence interface of Cu(111) with Ta-terminated WC-type TaN(0001)", "r²SCAN": -0.6, "PBEsol": -0.56, "RPBE": -0.61}, {"member": "coincidence interface of Cu(111) with Ti-terminated TiN(111)", "note": "For Sc in place of Cu, with one Cu vacancy, at the interface: in this narrow cell it can travel through its periodic image, by a closed row of displaced atoms or by leaving a part of itself behind, which is no lone defect's route. Such forms, and the hops whose proposed paths do so, were set aside. ", "r²SCAN": -0.36, "PBEsol": -0.32, "RPBE": -0.3}, {"member": "coincidence interface of Cu(111) with bcc Ta(110)", "r²SCAN": -0.39, "PBEsol": -0.4, "RPBE": -0.42}, {"member": "coincidence interface of Cu(111) with β-Si3N4(0001)", "note": "For Sc as an interstitial, or on a site beside an interstitial Cu atom, at the interface: it probably lies lower just beyond the searched zone, so it may not stay at the interface.", "r²SCAN": -1.27, "PBEsol": -1.19, "RPBE": -1.27}], "agreement": {"margin": 0.05, "all methods": {"on_each_member's_sign": {"agree": 8, "disagree": 0}, "on_each_pair's_order": {"agree": 26, "disagree": 0, "too_close_to_tell": 2}}, "PBEsol against r²SCAN": {"on_each_member's_sign": {"agree": 8, "disagree": 0}, "on_each_pair's_order": {"agree": 26, "disagree": 0, "too_close_to_tell": 2}, "mean_difference": 0.0587, "mean_absolute_difference_as_percent_of_the_mean_size": 4.8, "mean_absolute_difference_in_changes_between_members_as_percent_of_their_mean_size": 4.1}, "RPBE against r²SCAN": {"on_each_member's_sign": {"agree": 8, "disagree": 0}, "on_each_pair's_order": {"agree": 26, "disagree": 0, "too_close_to_tell": 2}, "mean_difference": 0.06, "mean_absolute_difference_as_percent_of_the_mean_size": 5.5, "mean_absolute_difference_in_changes_between_members_as_percent_of_their_mean_size": 7.5}}}]}